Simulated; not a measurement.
{"formula": "FrAlO2", "space_group": "Fd-3m", "property": "effective masses", "method": {"name": "r²SCAN without spin–orbit coupling or phonons, as the bare bands' conductivity masses, averaged over each edge's carriers at 300 K", "program": "The DFT code and BoltzTraP2 26.3.1", "known_error": "In our tests against HSE06 with spin–orbit coupling, r²SCAN's mean masses were 8% off for the electrons of 12 semiconductors and 13% off for the holes of nine, which were mostly too light."}, "notes": ["The distance to the next band is the least at one k-point, among the states within 0.1 eV of the edge.", "The remaining notes are on the crystal's structure and ground state.", "Nearly all the compounds of Fr from which the hull is built are copies of like elements' compounds, so a missing competing phase is likelier than usual.", "The gap in r²SCAN is typically 20 to 30% too narrow, by our tests."], "values": {"electron_mass_mₑ": 0.29, "electron_density_of_states_mass_mₑ": 0.29, "effective_density_of_conduction_states_at_300_K_per_cm3": 3.8e+18, "conduction_bottom_at": "Γ", "distance_to_the_next_conduction_band_eV": 1.88, "hole_mass_mₑ": 2.0, "hole_density_of_states_mass_mₑ": 10, "effective_density_of_valence_states_at_300_K_per_cm3": 8e+20, "valence_top_at": "L", "distance_to_the_next_valence_band_eV": 0.0}, "structure": {"origin_choice": 2, "cell": {"a": 8.198}, "sites": [["Fr", "8a", 0.125, 0.125, 0.125], ["Al", "8b", 0.375, 0.375, 0.375], ["O", "16d", 0.5, 0.5, 0.5]], "relaxed_in": "r²SCAN", "starting_structure": "a guess, made by putting other elements into another crystal's structure, with its cell estimated from like compounds, by learned potentials and a fit to DFT's volumes"}, "ground_state": {"method": "r²SCAN", "program": "dft", "energy_above_hull_meV_per_atom": 0, "magnetic_order": "none"}, "run_times": {"this_property": ["r²SCAN single point with band energies, 5 runs (8 atoms, 4×4×4 k-mesh): from 4 s (bands at 20 k-points) to 17 s (bands at 106 k-points) on 4 vCPUs (Intel Xeon), summing to 46 s.", "r²SCAN single point with band energies, 2 runs (8 atoms, 4×4×4 k-mesh, bands at 320 k-points): 11 s each on 16 vCPUs (Intel Xeon).", "BoltzTraP2, band interpolation and Boltzmann transport (8 atoms, 4 bands, 271 irreducible k-points): 10 s on 4 vCPUs (AMD EPYC).", "Together these used 9.6 vCPU-minutes."]}}